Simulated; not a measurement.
{"material": "amorphous Si₆₀Y₂₃Mg₁₇ oxide", "family": "silicate, aluminate and oxynitride glasses", "design": {"Al": 0, "Mg": 17, "Sr": 0, "La": 0, "Y": 23, "Sc": 0, "Ta": 0, "Ti": 0, "nitrogen": 0}, "nominal_atomic_percent": {"Si": 22.1, "Y": 8.47, "Mg": 6.26, "O": 63.17}, "method": "One small cell of this glass, which a learned potential quenched from the melt. r²SCAN in the DFT code relaxed the atoms without spin, in a cell whose volume the potential had set, and HSE06 was run on the result. A gap lies between a cell's highest filled and lowest empty levels at Γ, so tail and defect states count. The formation energy is from the elements' crystals and O₂ and N₂ molecules, with no correction. The quench is many orders of magnitude faster than any real melt's, and the glass has no hydrogen or pores, so a deposited film may be denser or lighter. This composition may crystallise or unmix when it is really melted.", "check_against_measurements": "None of these values has been checked against measurements.", "atoms_in_the_cell": {"Mg": 5, "O": 50, "Si": 18, "Y": 6}, "shows_crystalline_order": false, "formation_energy_ev_per_atom": -3.123, "r2scan_gap_ev": 5.093, "hse06_gap_ev": 6.161, "relaxation": {"converged": true, "steps": 7, "energy_change_ev": -0.112, "largest_force_left_ev_per_angstrom": 0.05}, "structure_from_the_learned_potential": {"cubic_cell_side_angstrom": 10.236, "positions_angstrom": {"Mg": [[4.552, 2.016, 0.94], [7.739, 2.84, 4.997], [7.137, 1.228, 2.253], [2.067, 6.792, 1.889], [9.049, 9.562, 1.111]], "O": [[5.358, 9.879, 7.565], [1.518, 8.982, 8.964], [9.853, 1.825, 8.773], [3.827, 6.258, 4.553], [7.273, 8.351, 0.599], [2.331, 4.195, 5.357], [3.651, 1.371, 4.352], [2.813, 2.194, 1.784], [7.355, 1.259, 8.353], [2.902, 5.975, 7.146], [6.033, 7.388, 3.729], [8.952, 1.016, 5.096], [2.142, 1.201, 9.286], [5.832, 4.623, 8.733], [1.657, 3.338, 7.877], [5.511, 4.875, 3.207], [8.242, 1.073, 0.586], [8.278, 9.976, 2.88], [1.888, 8.281, 3.333], [7.487, 9.023, 5.264], [0.988, 3.327, 0.217], [4.169, 6.907, 1.912], [1.828, 6.729, 10.151], [7.394, 8.365, 8.228], [4.654, 4.306, 6.324], [7.209, 3.67, 6.622], [3.575, 4.04, 0.198], [6.14, 2.795, 1.679], [5.648, 7.555, 6.414], [1.876, 4.759, 2.203], [0.543, 2.105, 3.434], [6.398, 1.593, 4.265], [0.277, 6.705, 7.986], [8.029, 3.932, 3.176], [5.267, 0.697, 9.926], [7.98, 6.095, 9.241], [0.525, 6.286, 4.923], [0.674, 0.004, 1.028], [5.212, 0.326, 2.384], [4.949, 7.67, 9.064], [4.979, 9.518, 4.776], [5.071, 2.261, 7.68], [1.262, 1.258, 5.845], [8.054, 3.475, 9.611], [3.078, 9.647, 0.867], [6.811, 5.163, 1.006], [9.568, 8.076, 9.935], [9.948, 8.84, 4.552], [10.212, 6.77, 2.566], [9.786, 3.446, 5.392]], "Si": [[0.105, 1.935, 4.991], [0.516, 7.577, 3.898], [5.808, 8.331, 7.841], [0.757, 7.558, 9.225], [4.848, 6.344, 3.282], [1.842, 10.057, 10.146], [8.381, 1.882, 9.456], [2.322, 3.609, 1.156], [5.087, 0.71, 3.99], [8.63, 9.766, 4.42], [6.657, 4.167, 2.307], [8.008, 7.681, 9.566], [3.447, 5.301, 5.78], [5.779, 0.937, 8.437], [1.08, 2.437, 9.088], [6.042, 8.352, 5.039], [7.185, 4.801, 9.722], [5.821, 3.732, 7.308]], "Y": [[0.021, 4.579, 3.388], [2.011, 0.435, 2.876], [5.114, 8.836, 0.934], [3.043, 2.291, 6.292], [3.669, 5.838, 9.2], [0.663, 5.061, 6.755]]}}, "structure_relaxed_by_dft": {"cubic_cell_side_angstrom": 10.236, "positions_angstrom": {"Mg": [[4.542, 1.872, 1.013], [7.711, 2.875, 4.971], [7.167, 1.259, 2.247], [2.092, 6.811, 1.897], [9.04, 9.557, 1.141]], "O": [[5.393, 9.871, 7.552], [1.493, 9.007, 8.976], [9.857, 1.858, 8.792], [3.816, 6.226, 4.565], [7.282, 8.321, 0.639], [2.316, 4.153, 5.345], [3.666, 1.321, 4.374], [2.811, 2.21, 1.808], [7.374, 1.269, 8.344], [2.893, 5.941, 7.122], [6.063, 7.311, 3.79], [8.924, 1.046, 5.088], [2.136, 1.221, 9.317], [5.816, 4.621, 8.7], [1.645, 3.34, 7.882], [5.445, 4.833, 3.175], [8.254, 1.072, 0.583], [8.245, 9.98, 2.893], [1.927, 8.273, 3.326], [7.569, 8.952, 5.275], [0.994, 3.344, 0.243], [4.187, 6.943, 1.959], [1.851, 6.766, 10.163], [7.415, 8.386, 8.276], [4.638, 4.229, 6.301], [7.208, 3.672, 6.62], [3.549, 4.101, 0.214], [6.122, 2.78, 1.63], [5.691, 7.55, 6.443], [1.869, 4.778, 2.228], [0.462, 2.094, 3.37], [6.394, 1.624, 4.249], [0.315, 6.688, 8.003], [7.967, 3.953, 3.138], [5.299, 0.663, 9.924], [7.973, 6.089, 9.228], [0.519, 6.314, 4.908], [0.671, 10.224, 1.05], [5.222, 0.335, 2.385], [4.978, 7.675, 9.08], [5.072, 9.506, 4.768], [5.074, 2.235, 7.691], [1.245, 1.278, 5.743], [8.028, 3.475, 9.64], [3.09, 9.671, 0.865], [6.738, 5.184, 0.981], [9.577, 8.051, 9.966], [10.027, 8.929, 4.481], [10.217, 6.809, 2.558], [9.763, 3.478, 5.333]], "Si": [[0.067, 1.968, 4.933], [0.548, 7.605, 3.88], [5.843, 8.332, 7.862], [0.764, 7.571, 9.226], [4.847, 6.324, 3.308], [1.836, 10.067, 10.164], [8.384, 1.888, 9.46], [2.331, 3.63, 1.184], [5.108, 0.703, 3.991], [8.656, 9.785, 4.42], [6.602, 4.16, 2.258], [8.019, 7.667, 9.603], [3.441, 5.241, 5.774], [5.805, 0.923, 8.441], [1.086, 2.461, 9.116], [6.106, 8.32, 5.06], [7.151, 4.803, 9.707], [5.815, 3.701, 7.3]], "Y": [[10.192, 4.651, 3.316], [1.964, 0.45, 2.915], [5.119, 8.836, 0.955], [3.011, 2.259, 6.293], [3.637, 5.855, 9.193], [0.653, 5.067, 6.721]]}}, "run_times": ["a learned potential's quench at 7 K/ps in LAMMPS, 4 melts to a run, 4 runs (399 to 402 atoms): 3,793 to 4,166 s each on 4 vCPUs (AMD EPYC).", "a learned potential's quench of 6 small cells in LAMMPS (79 atoms): 273 s on 4 vCPUs (AMD EPYC).", "r²SCAN relaxation, 6 runs (79 to 81 atoms): 23 to 92 s each on 16 vCPUs (AMD EPYC).", "r²SCAN single point, 6 runs (79 to 81 atoms): 5 to 11 s each on 16 vCPUs (AMD EPYC).", "HSE06 single point, 6 runs (79 to 81 atoms): 16 to 30 s each on 16 vCPUs (AMD EPYC)."]}